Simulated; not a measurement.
{"title": "Ordered monolayers of R–SH (R = dodecyl) on bare RuO₂(110)", "method": "Plane-wave PAW DFT in VASP 6.6.1, at 0 K with no vibrations. rev-vdW-DF2 relaxed the structures, and r²SCAN+rVV10, optB88-vdW and BEEF-vdW are single points on those. The three vdW-DFs use VASP's recommended PAW datasets at 500 eV, and r²SCAN+rVV10 harder ones at 600 eV. The single points have real-space projectors, a dipole correction and on a metal a finer mesh of k-points than the relaxations. Smearing is Gaussian, of 0.15 eV on a metal and otherwise 0.03, and energies are extrapolated to none. At each density, rigid molecules with extended chains were packed from random starts, the learned potential PET-MAD-S with D3 relaxed and varied the best of those, and DFT relaxed the lowest few. The free molecule is the lowest of up to four conformers, with its chain extended. A second search on the potential began from the lowest arrangements of the heads and their protons that it had found with ethyl tails.", "known_errors": "This kind of calculation missed our marks against measured monolayers, each of which was compared at its measured density, or else at the one with the lowest energy per molecule. For 33 layers the change of work function was off by 0.5 to 0.6 eV (69 to 87%, by the functional), mostly too negative, which is about as poor as guessing one value. Only 8 of those were measured from a clean face, and there rev-vdW-DF2 was off by 0.4 eV (56%). The tilts of 22 were off by 23° (109%), mostly too large. The thicknesses of 13 were off by 18%, and the densities of 18 by 19%, both mostly too small. The energies are unchecked. A second, harder search of 55 random layers found a packing over 0.1 eV lower for 3 of them, by up to 0.3 eV (16%). It moved their changes of work function, which depend strongly on the packing, by about 0.14 eV (12%) on average, and by up to 1.6 eV. Finer k-points moved 16 layers' energies by at most 0.02 eV (0.3% on average). The layer is a perfect crystal with at most three molecules in its cell, on a flat face. So small a cell can space the heads unevenly, which overstates a layer's crowding. A real layer has disordered chains, domains and pinholes, and may rebuild the face, as thiolates do on Cu, Ag and Au by binding adatoms. The search started from the stated form of the head, with acidic protons free to move, so another form may be lower. No barrier to forming the layer, or to its falling apart, was calculated. The energies leave out the entropy that a gas loses on binding, and any solvent, so they don't by themselves say which density forms. ", "face": {"name": "bare RuO₂(110)", "made": "The slab was cut from the bulk crystal, with 3 trilayers. The lowest is held at the bulk's places. It keeps the lattice constants of r²SCAN+rVV10, and was relaxed again in each layer's own cell.", "caveat": "This slab's lowest state is magnetic in r²SCAN+rVV10, and more weakly so in RPBE, which wasn't checked against a measurement. The values here are with no spin."}, "molecule": {"formula": "C₁₂H₂₆S", "smiles": "SCCCCCCCCCCCC", "R": "dodecyl"}, "equation": "R–SH → RS* + H*", "notation": "* marks what is on the face, and a negative energy is downhill from the clean face and the gas. The H* is on one of the face's anions. A tilt is from the face's normal, and the thickness runs from the clean face's highest atom to each molecule's highest, both other than H, and is averaged over the cell's molecules. The change of work function is that of the vacuum level over the face, against that under the slab.", "layers": [{"molecules_per_nm²": 5.1, "area_per_molecule_Å²": 19.6, "molecules_in_the_cell": 2, "k_points": "7×7", "energy_of_the_equation_per_molecule_eV": {"rev-vdW-DF2": -2.7, "r²SCAN+rVV10": -2.86, "optB88-vdW": -3.12, "BEEF-vdW": -2.17}, "energy_per_area_in_rev-vdW-DF2_eV_per_nm²": -13.8, "change_of_work_function_eV": {"rev-vdW-DF2": -2.15, "r²SCAN+rVV10": -2.14, "optB88-vdW": -2.13, "BEEF-vdW": -2.07}, "work_function_of_the_clean_slab_eV": {"rev-vdW-DF2": 5.69, "r²SCAN+rVV10": 5.6, "optB88-vdW": 5.75, "BEEF-vdW": 5.78}, "tilt_of_each_tail_degrees": [10, 11], "thickness_Å": 16.1, "gauche_bonds_within_the_cell's_tails": 0, "each_molecule's_bonds_to_the_face_Å": ["S–Ru 2.32", "S–Ru 2.32"], "packings_relaxed_with_the_potential": 460, "DFT's_other_packings_above_it_eV_per_molecule": [0.04, 0.1], "doubts": ["Some of these results are doubtful; see the notes after them."], "notes_on_the_results": {"doubts": ["Another packing fell 0.08 eV a molecule lower in rev-vdW-DF2, as a new S–S bond formed, so this layer may not last.", "A run with spin in rev-vdW-DF2, on the relaxations' k-points, kept 1.1 μB a cell, which the values leave out."]}}, {"molecules_per_nm²": 3.4, "area_per_molecule_Å²": 29.4, "molecules_in_the_cell": 2, "k_points": "5×6", "energy_of_the_equation_per_molecule_eV": {"rev-vdW-DF2": -2.98, "r²SCAN+rVV10": -3.16, "optB88-vdW": -3.41, "BEEF-vdW": -2.34}, "energy_per_area_in_rev-vdW-DF2_eV_per_nm²": -10.1, "change_of_work_function_eV": {"rev-vdW-DF2": -0.89, "r²SCAN+rVV10": -0.8, "optB88-vdW": -0.88, "BEEF-vdW": -0.81}, "work_function_of_the_clean_slab_eV": {"rev-vdW-DF2": 5.68, "r²SCAN+rVV10": 5.61, "optB88-vdW": 5.76, "BEEF-vdW": 5.79}, "tilt_of_each_tail_degrees": [52, 53], "thickness_Å": 10.5, "gauche_bonds_within_the_cell's_tails": 0, "each_molecule's_bonds_to_the_face_Å": ["S–Ru 2.32", "S–Ru 2.34"], "packings_relaxed_with_the_potential": 472, "DFT's_other_packings_above_it_eV_per_molecule": [0.07, 0.08], "doubts": ["Some of these results are doubtful; see the notes after them."], "notes_on_the_results": {"doubts": ["A run with spin in rev-vdW-DF2, on the relaxations' k-points, kept 0.8 μB a cell, which the values leave out."]}}, {"molecules_per_nm²": 2.55, "area_per_molecule_Å²": 39.2, "molecules_in_the_cell": 1, "k_points": "7×7", "energy_of_the_equation_per_molecule_eV": {"rev-vdW-DF2": -3.24, "r²SCAN+rVV10": -3.43, "optB88-vdW": -3.68, "BEEF-vdW": -2.53}, "energy_per_area_in_rev-vdW-DF2_eV_per_nm²": -8.3, "change_of_work_function_eV": {"rev-vdW-DF2": -0.85, "r²SCAN+rVV10": -0.78, "optB88-vdW": -0.84, "BEEF-vdW": -0.77}, "work_function_of_the_clean_slab_eV": {"rev-vdW-DF2": 5.69, "r²SCAN+rVV10": 5.6, "optB88-vdW": 5.75, "BEEF-vdW": 5.78}, "tilt_of_each_tail_degrees": [62], "thickness_Å": 7.9, "gauche_bonds_within_the_cell's_tails": 0, "each_molecule's_bonds_to_the_face_Å": ["S–Ru 2.32"], "packings_relaxed_with_the_potential": 234, "DFT's_other_packings_above_it_eV_per_molecule": [0.04, 0.08], "doubts": ["Some of these results are doubtful; see the notes after them."], "notes_on_the_results": {"doubts": ["A run with spin in rev-vdW-DF2, on the relaxations' k-points, kept 1.3 μB a cell, which the values leave out."]}}], "between_the_densities": {"molecules_per_nm²_with_the_lowest_energy_per_molecule": {"rev-vdW-DF2": 2.55, "r²SCAN+rVV10": 2.55, "optB88-vdW": 2.55, "BEEF-vdW": 2.55}, "one_density_is_within_0.05_eV_of_the_lowest_in_every_method": true, "energy_of_each_added_molecule_eV": {"from 2.55 to 3.40 per nm²": {"rev-vdW-DF2": -2.2, "r²SCAN+rVV10": -2.4, "optB88-vdW": -2.6, "BEEF-vdW": -1.8}, "from 3.40 to 5.10 per nm²": {"rev-vdW-DF2": -2.2, "r²SCAN+rVV10": -2.3, "optB88-vdW": -2.5, "BEEF-vdW": -1.8}}, "note": "An added molecule's energy is a small difference between two layers, which magnifies their errors several times."}, "structure_of_one_layer": {"molecules_per_nm²": 5.1, "cell_Å": [[5.139, -3.485, 0.0], [3.544, 5.227, 0.0], [0.0, 0.0, 48.0]], "atoms_Å": ["O 2.57 -1.74 1.00 held", "Ru 4.34 0.87 2.23 held", "Ru 3.85 -2.61 2.23 held", "O 6.32 1.02 2.23 held", "O 4.94 -1.02 2.23 held", "O 2.57 -1.74 3.46 held", "O 4.34 0.87 4.16", "Ru 2.57 -1.74 5.38", "Ru 3.06 1.74 5.41", "O 4.55 -1.60 5.38", "O 4.14 3.34 5.38", "O 4.34 0.87 6.65", "O 5.14 -3.49 7.31", "Ru 4.36 0.88 8.67", "Ru 1.29 -0.87 8.51", "O 3.75 2.77 8.63", "O 2.37 0.72 8.63", "O 5.14 -3.49 9.85", "O 0.00 -0.00 1.00 held", "Ru 1.77 2.61 2.23 held", "Ru 1.28 -0.87 2.23 held", "O 3.75 2.76 2.23 held", "O 2.37 0.73 2.23 held", "O 0.00 -0.00 3.46 held", "O 6.91 -0.87 4.16", "Ru 5.14 -3.49 5.38", "Ru 5.63 0.00 5.41", "O 1.97 0.14 5.38", "O 6.71 1.60 5.39", "O 6.92 -0.87 6.66", "O 2.57 -1.73 7.31", "Ru 6.89 -0.88 8.68", "Ru 3.86 -2.61 8.50", "O 6.33 1.04 8.60", "O 4.92 -1.04 8.60", "O 2.58 -1.74 9.84", "S 6.79 -0.60 10.98", "C 6.19 -1.90 12.15", "C 5.78 -1.24 13.46", "C 5.84 -2.11 14.71", "C 5.46 -1.27 15.94", "C 5.68 -1.92 17.30", "C 5.38 -0.93 18.43", "C 5.63 -1.45 19.84", "C 5.33 -0.40 20.91", "C 5.57 -0.87 22.34", "C 5.25 0.19 23.38", "C 5.47 -0.27 24.82", "C 5.12 0.80 25.85", "H 7.04 -2.59 12.28", "H 5.38 -2.44 11.66", "H 4.75 -0.85 13.35", "H 6.41 -0.35 13.64", "H 5.17 -2.99 14.62", "H 6.87 -2.52 14.84", "H 6.06 -0.34 15.90", "H 4.41 -0.96 15.84", "H 5.04 -2.82 17.41", "H 6.73 -2.26 17.39", "H 4.33 -0.59 18.34", "H 6.00 -0.02 18.27", "H 6.68 -1.79 19.93", "H 5.00 -2.35 20.02", "H 5.96 0.50 20.71", "H 4.28 -0.06 20.80", "H 6.62 -1.20 22.45", "H 4.95 -1.77 22.53", "H 4.20 0.52 23.26", "H 5.88 1.09 23.19", "H 6.53 -0.58 24.95", "H 4.86 -1.18 25.00", "H 4.05 1.09 25.77", "H 5.72 1.71 25.70", "H 5.29 0.45 26.88", "S 4.42 0.65 10.98", "C 4.98 2.03 12.07", "C 4.28 2.02 13.42", "C 5.13 2.59 14.56", "C 4.36 2.60 15.88", "C 5.18 3.02 17.10", "C 4.36 2.99 18.39", "C 5.13 3.46 19.62", "C 4.29 3.46 20.90", "C 5.05 3.99 22.12", "C 4.21 4.03 23.40", "C 4.97 4.60 24.60", "C 4.13 4.64 25.87", "H 4.82 2.96 11.52", "H 6.07 1.90 12.18", "H 3.97 1.00 13.70", "H 3.35 2.61 13.34", "H 6.05 1.99 14.67", "H 5.46 3.62 14.31", "H 3.48 3.26 15.78", "H 3.96 1.58 16.06", "H 6.06 2.36 17.21", "H 5.58 4.04 16.94", "H 3.98 1.97 18.56", "H 3.46 3.63 18.26", "H 5.52 4.48 19.44", "H 6.02 2.81 19.77", "H 3.39 4.08 20.74", "H 3.93 2.44 21.11", "H 5.43 5.01 21.90", "H 5.95 3.37 22.29", "H 3.86 3.01 23.63", "H 3.30 4.64 23.22", "H 5.32 5.62 24.35", "H 5.88 4.00 24.77", "H 3.80 3.63 26.17", "H 3.22 5.25 25.72", "H 4.68 5.08 26.71", "H 4.68 -4.16 10.41", "H 3.02 -1.10 10.44"]}, "run_times": ["rev-vdW-DF2 relaxation of a molecule in VASP, with the learned potential PET-MAD-S choosing the steps, 2 runs (39 atoms): 254 to 431 s each on 32 vCPUs (AMD EPYC).", "single points of a molecule in VASP, in rev-vdW-DF2, optB88-vdW, BEEF-vdW (39 atoms): 370 s on 32 vCPUs (AMD EPYC).", "single points of a molecule in VASP, in r²SCAN+rVV10 (39 atoms): 375 s on 32 vCPUs (AMD EPYC).", "search over packings with the learned potential PET-MAD-S and D3, 12 runs (54 to 132 atoms): 318 to 1,473 s each on 32 vCPUs (AMD EPYC, Intel Xeon).", "rev-vdW-DF2 relaxation in VASP, with the learned potential PET-MAD-S choosing the steps, 13 runs (54 to 132 atoms): 2,134 to 7,232 s each on 32 vCPUs (AMD EPYC, Intel Xeon).", "rev-vdW-DF2 relaxation in VASP, with the learned potential PET-MAD-S choosing the steps, 4 runs (36 atoms): 2,078 to 3,310 s each on 16 vCPUs (AMD EPYC, Intel Xeon).", "single points in VASP, in rev-vdW-DF2, optB88-vdW, BEEF-vdW, 7 runs (54 to 132 atoms): 2,609 to 8,093 s each on 32 vCPUs (AMD EPYC, Intel Xeon).", "single points in VASP, in r²SCAN+rVV10, 5 runs (36 to 132 atoms): 4,731 to 12,532 s each on 32 vCPUs (AMD EPYC).", "single points in VASP, in rev-vdW-DF2, with spin, 3 runs (75 to 132 atoms): 1,566 to 6,178 s each on 32 vCPUs (AMD EPYC, Intel Xeon).", "single points in VASP, in rev-vdW-DF2, optB88-vdW, BEEF-vdW, 2 runs (36 atoms): 5,137 to 5,262 s each on 16 vCPUs (AMD EPYC, Intel Xeon).", "search over packings with the learned potential PET-MAD-S and D3, 6 runs (45 to 75 atoms): 127 to 592 s each on 16 vCPUs (AMD EPYC, Intel Xeon)."]}